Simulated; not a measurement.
{"capacitor": "A film of tetragonal (P4mm) BaTiO₃ (001), 17 cation planes thick, ending in TiO₂, at the polar bulk's lattice, between Co-ended CoAl(001) electrodes", "model": "It's a periodic stack at 0 K, which starts as one domain with abrupt, coherent interfaces, though the search may move their outermost anions. One slab of the electrode joins the film's top to the next image's bottom, which shorts the capacitor. The cell's area is 15.7 Å², each plane has 1 of the film's cations, and the electrodes are strained onto it. All but three planes at each face of the film move sideways as one, so in its middle the octahedra can't tilt, nor the film polarise in its plane. Each electrode is centred on the fourfold axis of a simple perovskite's cell, and the stack is held to whatever symmetry it has.", "method": "Plane-wave PAW DFT in VASP 6.6.1 at 520 eV, with 6 irreducible k-points, Gaussian smearing of 0.15 eV and no spin. For each face the learned potential PET-MAD proposed structures, from the registries that keep a simple perovskite's fourfold axis, at one orientation of the electrode. The whole stack's atoms and its third cell vector were then relaxed in r²SCAN+rVV10, with PET-MAD proposing the steps. Every other method is a single point on that structure. A barrier is the distance from the Fermi level to the film's band edge, extrapolated to its outermost cations along the straight line of the electrostatic potential at its middle's atoms, whose slope is the field. In a polar (001) fluorite that line is fitted with a tail from each face, which falls to 31% a plane, so its field is the one that the middle would have without the faces' distortions. r²SCAN+rVV10's edges are those of a crystal that repeats the film's middle, on a Γ-centred mesh and without spin–orbit coupling. Each other method's edges are those, moved by its difference from r²SCAN+rVV10 in the bulk. r²SCAN+rVV10, PBEsol, LDA and RPBE, whose gaps are too small, are each self-consistent in the whole stack. The values with HSE06's edges keep r²SCAN+rVV10's potential and Fermi level in the stack. Here HSE06 is also self-consistent in the whole stack, electrode included, on a coarser mesh of 3 irreducible k-points. Its difference from r²SCAN+rVV10 on that mesh is added to r²SCAN+rVV10's values on the usual one. A hybrid isn't reliable in metals, so neither HSE06 value is a reference for the other. As a second code, Quantum ESPRESSO 7.5 repeats PBEsol on the same structure and k-points, with PseudoDojo's norm-conserving pseudopotentials at 84 Ry.", "known_errors": "These ideal interfaces miss our marks against measured ones, which are rough, oxidised and full of defects. Our 52 barriers with HSE06's edges are a mean of 0.6 eV (28%) off, counting three that we couldn't calculate as wholly wrong, and their changes between electrodes 0.47 eV (94%), with 71% of signs right. In GaN the Fermi level always came out too near the valence band, by up to 1.2 eV. In our own tests, HSE06 in the whole stack differed from its edges alone by a mean of 0.15 eV, and by up to 0.7 (25%). An electrode twice as thick moved two stacks' barriers by up to 0.07 eV (3%), and Quantum ESPRESSO matched VASP's PBEsol barriers to a mean of 0.01 eV (under 1%). Faces of nearly the same energy can have very different barriers, and the search can miss a lower one. Between HfO₂, Hf₀.₅Zr₀.₅O₂ and ZrO₂ on one electrode, beyond the usual shift between those films, 30% of the barriers differed by over 0.25 eV (14% of their mean), and the worst by 2.5 eV, which can reverse the change on switching. So such a difference may come from the face that was found, and not from the film or electrode.", "numerical_checks": "The relaxation took 6 DFT points, and left a largest force of 0.023 eV/Å. A single point with spin kept some moments, but changed the energy by under 0.005 eV a cell, which is too little to tell whether the stack is magnetic. A finer k-mesh moves PBEsol's barriers by up to 0.039 eV (2.2% of its gap), and the voltage across the film from -0.587 to -0.546 V (by 7%).", "doubts": ["Some of these results are doubtful; see the notes after them."], "the_film's_bulk": {"lattice": "stress-free", "atoms_in_its_cell": 5, "that_cell's_r²SCAN+rVV10_edges_A": [3.965, 3.965, 4.061], "angles_deg": [90.0, 90.0, 90.0], "gaps_eV": {"r²SCAN+rVV10": 2.23, "PBEsol": 1.83, "LDA": 1.78, "RPBE": 1.91, "TASK": 2.62, "HSE06": 3.33}, "the_polar_phase's_r²SCAN+rVV10_polarisation_across_the_film_uC_per_cm2": 34.4, "its_PBEsol_optical_permittivity": 5.65}, "the_electrodes": {"crystal": "CsCl-type CoAl", "face": "Co-ended CoAl(001)", "r²SCAN+rVV10_bulk_a_b_c_A": [2.817, 2.817, 2.817], "principal_strains_to_fit_the_film_percent": [-0.5, -0.5], "atomic_planes": 7, "atoms_in_its_first_plane": {"Co": 2}}, "outcome_polarised_upwards": "It stays polar, with 83% of the bulk's polarisation across its middle.", "barriers_at_the_bottom_and_top_eV": {"HSE06's edges on r²SCAN+rVV10's line-up": {"for_electrons": [0.93, 0.34], "for_holes": [2.39, 2.98]}, "r²SCAN+rVV10": {"for_electrons": [0.54, -0.06], "for_holes": [1.67, 2.27]}, "PBEsol": {"for_electrons": [0.44, -0.15], "for_holes": [1.38, 1.96]}, "LDA": {"for_electrons": [0.41, -0.17], "for_holes": [1.35, 1.93]}, "RPBE": {"for_electrons": [0.46, -0.14], "for_holes": [1.43, 2.03]}, "HSE06 in the whole stack": {"for_electrons": [1.09, 0.38], "for_holes": [2.23, 2.94]}, "PBEsol in Quantum ESPRESSO": {"for_electrons": [0.45, -0.16], "for_holes": [1.37, 1.98]}}, "upward_field_in_the_film_MV_per_cm": {"r²SCAN+rVV10": -1.8, "PBEsol": -1.8, "LDA": -1.8, "RPBE": -1.9, "HSE06 in the whole stack": -2.2, "PBEsol in Quantum ESPRESSO": -1.9}, "barriers_on_the_coarser_mesh_eV": {"r²SCAN+rVV10": {"for_electrons": [0.63, -0.06], "for_holes": [1.59, 2.27]}, "HSE06": {"for_electrons": [1.18, 0.38], "for_holes": [2.14, 2.94]}}, "notes_on_the_results": {"doubts": ["In this stack, in r²SCAN+rVV10 a band edge at a face is past the Fermi level, so carriers have spilled into the film. "]}, "run_times": ["search for an interface's structure with the learned potential PET-MAD, 2 runs (32 atoms): 26 to 30 s each on 8 vCPUs (Intel Xeon).", "first relaxation of a capacitor with the learned potential PET-MAD (57 atoms): 13 s on 8 vCPUs (AMD EPYC).", "PBEsol single points of a capacitor, and of a crystal that repeats its film's middle, in Quantum ESPRESSO (57 atoms): 1,030 s on 32 vCPUs (AMD EPYC)."]}